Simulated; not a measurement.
{"material": "I4/mmm ZrH₂(101) on C2/m GaTe(20-1)", "family": "metals on semiconductors and insulators", "design": {"substrate": "GaTe", "film": "ZrH2", "fit": 1}, "method": "One abrupt interface between two stoichiometric slabs in vacuum, at 0 K, with the film strained to the substrate. Indices are on the axes of each space group's standard setting. Each crystal was relaxed beforehand in r²SCAN+rVV10 in VASP. The learned potential PET-MAD ranked its faces and endings, and with D3 chose the arrangement, and but for magnetic metals and some other magnets set the film's thinning and inner displacements and each slab's far face, which DFT holds as they are. r²SCAN+rVV10 in our DFT code (PAW, 480 eV, dipole correction) relaxed up to 6 Å on each side of the interface, and the same atoms of each slab alone, for up to three pairs of endings. The values are those of the pair with the highest work of separation less the cost of its two cuts, which is the potential's less what the bare slabs gain in DFT. Band edges are those of the unstrained bulk crystals in HSE06, plus any spin–orbit shift from r²SCAN in VASP, lined up by the atoms' potentials in each slab's middle, and followed to the interface along any field there.", "check_against_measurements": {"summary": "The barriers were compared with published measurements on 249 pairs, whatever face was measured and with a pair's two barriers related by its measured gap, and were 0.45 eV off for electrons and 0.53 for holes (root mean square), with the largest misses on wide gaps. Their differences between two substrates under one metal beat predicting none, though for electrons only narrowly without the gaps of over 5 eV, but those between two metals on one substrate didn't: they were 0.44 eV off against 0.38, though 70% of those measured at 0.2 eV or more had the right sign. The works were compared with those of 62 pairs, mostly from liquid drops on ceramics or glass and then raised by 28% (the median by which the solid metals' calculated surface energies exceed their liquids' measured surface tensions), and were 0.76 J/m² too high on average, most of all on nitrides, SiC and diamond, and their differences were worse than predicting none (1.04 against 0.54 J/m²). The dipole is unchecked. Where two metals' barriers were calculated to differ by 0.65 eV or more, the measured difference was typically a third of that, so a ranking of metals is the calculation's, and may not hold in real contacts. The 25 electron barriers that were calculated at 0.6 eV or less, with 1.5 eV or more for holes, were 0.5 eV too low on average. About a fifth of the library was added after this comparison: most of its magnets, ordered alloys and semimetals, every crystal of over 24 atoms, and those with Pr, Nd or a noble gas. Eleven electron barriers with those metals, seven of them Cr's, were then 0.77 eV off, or 0.43 without Cr on BN, which was 2.2 eV too low. Three more were stopped unfinished.", "properties": {"electron barrier": {"bar": "missed, with an error in a change of substrate of 0.63 eV, against a bar of 0.40 and 1.31 for predicting no change", "least_change_taken_as_resolved": "0.65 eV"}, "hole barrier": {"bar": "missed, with an error in a change of substrate of 0.80 eV, against a bar of 0.40 and 1.71 for predicting no change", "least_change_taken_as_resolved": "0.8 eV"}}, "failed": {"a barrier's change between two metals on one substrate": "an error of 0.44 eV, against a bar of 0.40 and 0.38 for predicting no change", "work of separation": "an error in a change of 1.04 J/m², against a bar of 0.45 and 0.54 for predicting no change"}}, "known_limit": "Against measurements of liquid metals on crystals with a gap, this method's works of separation did worse than predicting no change. They are those of ideal, clean faces, and can be many times the measured ones, above all on diamond, SiC and nitrides. Our DFT code often warns that a k-mesh, which is shifted off Γ, lacks the crystal's symmetry. For 107 bulk crystals with that warning, the HSE06 gaps were within 0.1 eV of VASP's. Its effect on the slabs is untested.", "warnings": ["Nothing tests how far the two crystals would react in time, or whether this interface could be grown. Other faces, endings or oxygen contents can give very different values."], "substrate": {"formula": "GaTe", "space_group": "C2/m", "lattice_lengths_A": [17.613, 4.071, 10.493], "face": "(20-1)", "cells_in_the_ending": 1, "outer_planes_before_relaxing": "Te, Te₂ at 0.8 Å, Ga₂ at 1.5 Å, Ga at 2.4 Å", "on_the_relaxed_bare_face": "each element's outermost atom lies at a depth of 0.0 Å for Te and 1.3 Å for Ga", "hse06_gap_eV": 1.65, "r2scan_rvv10_gap_without_spin_orbit_coupling_eV": 1.33, "spin_orbit_coupling_included": true, "bare_ionisation_energy_eV": 5.04, "bare_electron_affinity_eV": 3.39}, "film": {"formula": "ZrH2", "space_group": "I4/mmm", "lattice_lengths_A": [3.508, 3.508, 4.443], "face": "(101)", "cells_in_the_ending": 1, "outer_planes_before_relaxing": "H, Zr at 0.7 Å, H at 1.4 Å, H at 2.8 Å", "on_the_relaxed_bare_face": "each element's outermost atom lies at a depth of 0.0 Å for H and 0.8 Å for Zr", "note": "The lattice lengths are the unstrained crystal's, and the bare levels the strained film's.", "bare_work_function_eV": 3.71}, "fit": "14 cells of ZrH₂(101) on 3 of GaTe(20-1), with [21-2] along [1-12], in 144.6 Å² and 276 atoms; the film is strained by +3.3% and +0.8% in the plane and −1.8% along its normal", "values": {"electron_barrier_eV": 0.41, "hole_barrier_eV": 1.24, "work_of_separation_J_per_m2": 0.45, "shortest_distance_across_A": 2.64, "interface_dipole_eV": -0.1}, "standard_errors": {}, "definitions": {"electron_barrier_eV": "The substrate's conduction edge less the Fermi level.", "hole_barrier_eV": "The Fermi level less the substrate's valence edge.", "work_of_separation_J_per_m2": "The energy to part the interface into two relaxed slabs, with the film still strained.", "shortest_distance_across_A": "The shortest distance between an atom of the substrate and one of the film.", "interface_dipole_eV": "How far joining raises the film's levels against the substrate's, from where a common vacuum level puts them."}, "search": ["the learned potential PET-MAD, with D3's dispersion, relaxed 32 placings, and has a work of separation of 0.53 J/m² for this one", "GaTe ends, before relaxing and in one cell of its face, in Te, Te₂ at 0.8 Å, Ga₂ at 1.5 Å, Ga at 2.4 Å", "ZrH₂ ends, before relaxing and in one cell of its face, in H, Zr at 0.7 Å, H at 1.4 Å, H at 2.8 Å"], "other_endings": [], "bonding": "shortest distance across 2.64 Å (H–Te, the film's atom first); contacts within 1.17 times their covalent radii and 0.7 Å of both atoms' shortest: Zr–Te 4.8 per nm² at 2.94–3.46 Å", "structure": {"cell_A": [[-2.036, 11.842, 0.0], [-12.214, 0.0, 0.0], [0.0, 0.0, 46.08]], "symbols": "Te Te Te Ga Ga Ga Ga Ga Ga Te Te Te Te Te Te Ga Ga Ga Ga Ga Ga Te Te Te Te Te Te Ga Ga Ga Ga Ga Ga Te Te Te Te Te Te Ga Ga Ga Ga Ga Ga Te Te Te Te Te Te Ga Ga Ga Ga Ga Ga Te Te Te Te Te Te Ga Ga Ga Ga Ga Ga Te Te Te Te Te Te Ga Ga Ga Ga Ga Ga Te Te Te Te Te Te Ga Ga Ga Ga Ga Ga Te Te Te Te Te Te Ga Ga Ga Ga Ga Ga Te Te Te H Zr H H Zr H H Zr H H Zr H H Zr H H Zr H H Zr H H Zr H H Zr H H Zr H H Zr H H Zr H H Zr H H Zr H H Zr H H Zr H H Zr H H Zr H H Zr H H Zr H H Zr H H Zr H H Zr H H Zr H H Zr H H Zr H H Zr H H Zr H H Zr H H Zr H H Zr H H Zr H H Zr H H Zr H H Zr H H Zr H H Zr H H Zr H H Zr H H Zr H H Zr H H Zr H H Zr H H Zr H H Zr H H Zr H H Zr H H Zr H H Zr H H Zr H H Zr H H Zr H H Zr H H Zr H H Zr H H Zr H", "substrate_atoms": 108, "positions_from_the_learned_potential_A": [[-4.07, 9.13, 6.98], [-4.08, 0.96, 7.7], [-6.11, 5.48, 7.81], [-6.11, 10.21, 8.33], [-4.08, 7.02, 8.59], [-6.11, 1.57, 9.33], [-6.11, 3.9, 10.0], [-6.11, 10.29, 10.74], [-4.07, 7.12, 11.01], [-4.07, 11.84, 11.51], [-4.07, 4.53, 11.63], [-6.11, 8.2, 12.36], [-4.07, 1.85, 14.52], [-6.11, 5.51, 15.25], [-4.07, 10.05, 15.37], [-6.11, 2.92, 15.86], [-6.11, 11.6, 16.14], [-4.07, 6.13, 16.88], [-4.07, 8.47, 17.54], [-6.11, 2.99, 18.28], [-6.11, 11.67, 18.56], [-4.07, 4.54, 19.05], [-6.11, 9.08, 19.17], [-6.11, 0.9, 19.91], [-6.11, 6.39, 22.06], [-4.07, 10.06, 22.79], [-4.09, 2.68, 22.87], [-4.07, 7.47, 23.4], [-6.09, 4.26, 23.66], [-6.11, 10.64, 24.44], [-4.08, 1.13, 25.12], [-4.08, 7.64, 25.81], [-6.11, 4.26, 26.12], [-6.09, 9.16, 26.72], [-6.16, 1.66, 26.8], [-3.98, 5.45, 27.28], [-12.21, 9.13, 6.98], [-12.22, 0.96, 7.7], [-2.04, 5.48, 7.81], [-2.04, 10.21, 8.33], [-12.22, 7.02, 8.59], [-2.04, 1.57, 9.33], [-2.04, 3.9, 10.0], [-2.03, 10.29, 10.74], [-12.21, 7.12, 11.01], [-12.21, 11.84, 11.51], [-12.21, 4.53, 11.63], [-2.04, 8.2, 12.36], [-12.21, 1.85, 14.52], [-2.04, 5.51, 15.25], [-12.21, 10.05, 15.37], [-2.04, 2.92, 15.86], [-2.04, 11.6, 16.14], [-12.21, 6.13, 16.88], [-12.21, 8.47, 17.54], [-2.04, 2.99, 18.28], [-2.04, 11.67, 18.56], [-12.21, 4.54, 19.05], [-2.04, 9.08, 19.17], [-2.04, 0.9, 19.91], [-2.04, 6.39, 22.06], [-12.21, 10.06, 22.79], [-12.2, 2.61, 22.87], [-12.22, 7.45, 23.44], [-2.01, 4.2, 23.52], [-2.04, 10.66, 24.48], [-12.22, 1.18, 25.21], [-12.19, 7.62, 25.9], [-2.05, 4.34, 25.9], [-2.06, 9.07, 26.77], [-2.11, 1.84, 26.82], [-12.24, 5.32, 27.32], [-8.14, 9.13, 6.98], [-8.15, 0.96, 7.7], [-10.18, 5.48, 7.81], [-10.18, 10.21, 8.33], [-8.15, 7.02, 8.59], [-10.18, 1.57, 9.33], [-10.18, 3.9, 10.0], [-10.18, 10.29, 10.74], [-8.14, 7.12, 11.01], [-8.14, 11.84, 11.51], [-8.14, 4.53, 11.63], [-10.18, 8.2, 12.36], [-8.14, 1.85, 14.52], [-10.18, 5.51, 15.25], [-8.14, 10.05, 15.37], [-10.18, 2.92, 15.86], [-10.18, 11.6, 16.14], [-8.14, 6.13, 16.88], [-8.14, 8.47, 17.54], [-10.18, 2.99, 18.28], [-10.18, 11.67, 18.56], [-8.14, 4.54, 19.05], [-10.18, 9.08, 19.17], [-10.18, 0.9, 19.91], [-10.18, 6.39, 22.06], [-8.14, 10.06, 22.79], [-8.11, 2.7, 22.87], [-8.14, 7.48, 23.39], [-10.18, 4.22, 23.56], [-10.17, 10.66, 24.42], [-8.16, 1.14, 25.08], [-8.13, 7.68, 25.81], [-10.19, 4.34, 25.96], [-10.14, 9.18, 26.69], [-10.1, 1.81, 26.81], [-8.2, 5.49, 27.27], [-4.11, 8.09, 39.1], [-3.22, 6.37, 38.27], [-4.92, 9.67, 37.68], [-3.09, 6.14, 36.27], [-4.8, 9.45, 35.56], [-3.9, 7.68, 34.92], [-4.71, 9.27, 33.51], [-3.79, 7.51, 32.88], [-2.9, 5.75, 32.19], [-3.74, 7.39, 30.77], [-5.76, 7.32, 30.22], [-4.58, 8.93, 29.44], [-1.2, 6.39, 39.1], [-12.52, 4.68, 38.27], [-2.01, 7.97, 37.68], [-12.4, 4.45, 36.27], [-1.89, 7.75, 35.56], [-13.2, 5.99, 34.92], [-1.8, 7.58, 33.51], [-13.11, 5.81, 32.89], [-12.21, 4.06, 32.19], [-13.08, 5.69, 30.79], [-2.91, 5.6, 30.14], [-1.67, 7.24, 29.45], [-3.82, 11.47, 39.1], [-2.93, 9.76, 38.27], [-2.6, 1.21, 37.68], [-2.8, 9.53, 36.27], [-2.47, 0.99, 35.56], [-3.61, 11.07, 34.92], [-2.39, 0.8, 33.51], [-3.52, 10.88, 32.87], [-2.62, 9.12, 32.12], [-3.46, 10.73, 30.75], [-5.48, 10.66, 30.1], [-2.24, 0.41, 29.47], [-13.12, 9.78, 39.1], [-12.23, 8.07, 38.27], [-13.94, 11.36, 37.68], [-12.11, 7.84, 36.27], [-13.81, 11.14, 35.56], [-12.91, 9.37, 34.92], [-13.73, 10.96, 33.51], [-12.84, 9.2, 32.87], [-11.93, 7.44, 32.18], [-12.79, 9.05, 30.75], [-2.55, 9.01, 30.04], [-13.57, 10.68, 29.41], [-10.21, 8.09, 39.1], [-9.33, 6.37, 38.27], [-11.03, 9.67, 37.68], [-9.2, 6.14, 36.27], [-10.9, 9.45, 35.56], [-10.0, 7.68, 34.92], [-10.83, 9.28, 33.51], [-9.92, 7.5, 32.89], [-9.01, 5.74, 32.22], [-9.83, 7.36, 30.79], [-11.86, 7.27, 30.16], [-10.71, 8.92, 29.53], [-7.31, 6.39, 39.1], [-6.42, 4.68, 38.27], [-8.12, 7.97, 37.68], [-6.29, 4.45, 36.27], [-8.0, 7.75, 35.56], [-7.09, 5.99, 34.92], [-7.91, 7.59, 33.52], [-7.01, 5.81, 32.92], [-6.1, 4.04, 32.25], [-6.92, 5.66, 30.83], [-8.88, 5.58, 30.18], [-7.75, 7.3, 29.56], [-4.4, 4.7, 39.1], [-3.51, 2.99, 38.27], [-5.21, 6.28, 37.68], [-3.38, 2.76, 36.27], [-5.09, 6.06, 35.56], [-4.19, 4.3, 34.92], [-4.99, 5.88, 33.52], [-4.08, 4.1, 32.9], [-3.19, 2.35, 32.15], [-4.01, 3.94, 30.79], [-6.05, 3.84, 30.27], [-4.94, 5.54, 29.81], [-1.49, 3.01, 39.1], [-0.6, 1.3, 38.27], [-2.3, 4.59, 37.68], [-0.48, 1.07, 36.27], [-2.18, 4.37, 35.56], [-1.28, 2.61, 34.92], [-2.08, 4.19, 33.52], [-1.19, 2.42, 32.88], [-0.29, 0.66, 32.17], [-1.12, 2.29, 30.77], [-3.09, 2.16, 30.11], [-1.97, 3.89, 29.49], [-10.8, 1.32, 39.1], [-11.94, 11.45, 38.27], [-11.61, 2.9, 37.68], [-11.82, 11.22, 36.27], [-11.49, 2.68, 35.56], [-10.58, 0.92, 34.92], [-11.4, 2.5, 33.52], [-10.5, 0.74, 32.88], [-11.64, 10.82, 32.17], [-10.45, 0.59, 30.76], [-0.24, 0.52, 30.15], [-11.32, 2.21, 29.47], [-9.92, 11.47, 39.1], [-9.04, 9.76, 38.27], [-8.7, 1.21, 37.68], [-8.91, 9.53, 36.27], [-8.58, 0.99, 35.56], [-9.71, 11.07, 34.92], [-8.5, 0.8, 33.52], [-9.63, 10.89, 32.87], [-8.72, 9.13, 32.17], [-9.57, 10.78, 30.76], [-11.57, 10.65, 30.17], [-8.38, 0.45, 29.36], [-7.01, 9.78, 39.1], [-6.13, 8.07, 38.27], [-7.83, 11.36, 37.68], [-6.0, 7.84, 36.27], [-7.71, 11.14, 35.56], [-6.8, 9.37, 34.92], [-7.62, 10.97, 33.51], [-6.72, 9.21, 32.89], [-5.82, 7.45, 32.22], [-6.68, 9.08, 30.77], [-8.69, 9.02, 30.15], [-7.51, 10.64, 29.34], [-10.5, 4.7, 39.1], [-9.62, 2.99, 38.27], [-11.32, 6.28, 37.68], [-9.49, 2.76, 36.27], [-11.2, 6.06, 35.56], [-10.29, 4.3, 34.92], [-11.1, 5.88, 33.52], [-10.2, 4.1, 32.88], [-9.3, 2.35, 32.14], [-10.12, 3.96, 30.77], [-12.14, 3.96, 30.16], [-10.86, 5.58, 29.7], [-7.6, 3.01, 39.1], [-6.71, 1.3, 38.27], [-8.41, 4.59, 37.68], [-6.58, 1.07, 36.27], [-8.29, 4.37, 35.56], [-7.39, 2.61, 34.92], [-8.19, 4.17, 33.52], [-7.3, 2.4, 32.88], [-6.4, 0.65, 32.11], [-7.27, 2.23, 30.77], [-9.28, 2.18, 30.08], [-8.04, 3.81, 29.57], [-4.69, 1.32, 39.1], [-5.84, 11.45, 38.27], [-5.5, 2.9, 37.68], [-5.71, 11.22, 36.27], [-5.38, 2.68, 35.56], [-4.48, 0.92, 34.92], [-5.29, 2.49, 33.52], [-4.4, 0.73, 32.86], [-5.52, 10.82, 32.13], [-4.34, 0.58, 30.74], [-6.33, 0.54, 30.03], [-5.1, 2.2, 29.51]], "relaxed_positions_A": [[-4.07, 9.13, 6.98], [-4.08, 0.96, 7.7], [-6.11, 5.48, 7.81], [-6.11, 10.21, 8.33], [-4.08, 7.02, 8.59], [-6.11, 1.57, 9.33], [-6.11, 3.9, 10.0], [-6.11, 10.29, 10.74], [-4.07, 7.12, 11.01], [-4.07, 11.84, 11.51], [-4.07, 4.53, 11.63], [-6.11, 8.2, 12.36], [-4.07, 1.85, 14.52], [-6.11, 5.51, 15.25], [-4.07, 10.05, 15.37], [-6.11, 2.92, 15.86], [-6.11, 11.6, 16.14], [-4.07, 6.13, 16.88], [-4.07, 8.47, 17.54], [-6.11, 2.99, 18.28], [-6.11, 11.67, 18.56], [-4.07, 4.54, 19.05], [-6.11, 9.08, 19.17], [-6.11, 0.9, 19.91], [-6.11, 6.39, 22.06], [-4.07, 10.06, 22.79], [-4.1, 2.69, 22.87], [-4.08, 7.47, 23.39], [-6.09, 4.27, 23.68], [-6.1, 10.65, 24.42], [-4.07, 1.13, 25.1], [-4.07, 7.56, 25.81], [-6.13, 4.26, 26.13], [-6.08, 9.13, 26.68], [-6.14, 1.64, 26.79], [-3.96, 5.39, 27.32], [-12.21, 9.13, 6.98], [-12.22, 0.96, 7.7], [-2.04, 5.48, 7.81], [-2.04, 10.21, 8.33], [-12.22, 7.02, 8.59], [-2.04, 1.57, 9.33], [-2.04, 3.9, 10.0], [-2.03, 10.29, 10.74], [-12.21, 7.12, 11.01], [-12.21, 11.84, 11.51], [-12.21, 4.53, 11.63], [-2.04, 8.2, 12.36], [-12.21, 1.85, 14.52], [-2.04, 5.51, 15.25], [-12.21, 10.05, 15.37], [-2.04, 2.92, 15.86], [-2.04, 11.6, 16.14], [-12.21, 6.13, 16.88], [-12.21, 8.47, 17.54], [-2.04, 2.99, 18.28], [-2.04, 11.67, 18.56], [-12.21, 4.54, 19.05], [-2.04, 9.08, 19.17], [-2.04, 0.9, 19.91], [-2.04, 6.39, 22.06], [-12.21, 10.06, 22.79], [-12.2, 2.56, 22.9], [-12.22, 7.44, 23.44], [-2.01, 4.19, 23.51], [-2.05, 10.64, 24.49], [-12.21, 1.13, 25.23], [-12.22, 7.57, 25.89], [-2.03, 4.29, 25.9], [-2.06, 9.04, 26.77], [-2.11, 1.8, 26.83], [-12.22, 5.24, 27.32], [-8.14, 9.13, 6.98], [-8.15, 0.96, 7.7], [-10.18, 5.48, 7.81], [-10.18, 10.21, 8.33], [-8.15, 7.02, 8.59], [-10.18, 1.57, 9.33], [-10.18, 3.9, 10.0], [-10.18, 10.29, 10.74], [-8.14, 7.12, 11.01], [-8.14, 11.84, 11.51], [-8.14, 4.53, 11.63], [-10.18, 8.2, 12.36], [-8.14, 1.85, 14.52], [-10.18, 5.51, 15.25], [-8.14, 10.05, 15.37], [-10.18, 2.92, 15.86], [-10.18, 11.6, 16.14], [-8.14, 6.13, 16.88], [-8.14, 8.47, 17.54], [-10.18, 2.99, 18.28], [-10.18, 11.67, 18.56], [-8.14, 4.54, 19.05], [-10.18, 9.08, 19.17], [-10.18, 0.9, 19.91], [-10.18, 6.39, 22.06], [-8.14, 10.06, 22.79], [-8.08, 2.69, 22.84], [-8.14, 7.47, 23.4], [-10.18, 4.19, 23.51], [-10.17, 10.65, 24.41], [-8.12, 1.14, 25.05], [-8.13, 7.64, 25.82], [-10.17, 4.31, 25.9], [-10.17, 9.15, 26.67], [-10.07, 1.79, 26.76], [-8.23, 5.46, 27.31], [-4.19, 8.23, 39.09], [-3.3, 6.52, 38.26], [-5.0, 9.81, 37.67], [-3.18, 6.29, 36.26], [-4.88, 9.59, 35.55], [-3.98, 7.82, 34.91], [-4.74, 9.32, 33.5], [-3.81, 7.54, 32.87], [-2.92, 5.78, 32.2], [-3.72, 7.39, 30.77], [-5.73, 7.31, 30.24], [-4.57, 8.92, 29.44], [-1.28, 6.54, 39.09], [-12.61, 4.83, 38.26], [-2.1, 8.12, 37.67], [-12.48, 4.6, 36.26], [-1.97, 7.9, 35.55], [-13.28, 6.13, 34.91], [-1.83, 7.63, 33.5], [-13.13, 5.83, 32.88], [-12.23, 4.08, 32.19], [-13.08, 5.67, 30.77], [-2.92, 5.58, 30.14], [-1.66, 7.22, 29.45], [-3.9, 11.61, 39.09], [-3.01, 9.9, 38.26], [-2.68, 1.35, 37.67], [-2.88, 9.67, 36.26], [-2.55, 1.13, 35.55], [-3.69, 11.21, 34.91], [-2.42, 0.85, 33.5], [-3.54, 10.91, 32.86], [-2.63, 9.15, 32.13], [-3.46, 10.72, 30.75], [-5.47, 10.65, 30.12], [-2.22, 0.41, 29.47], [-13.2, 9.92, 39.09], [-12.32, 8.21, 38.26], [-14.02, 11.5, 37.67], [-12.19, 7.98, 36.26], [-13.9, 11.28, 35.55], [-12.99, 9.52, 34.91], [-13.76, 11.01, 33.5], [-12.86, 9.23, 32.86], [-11.95, 7.46, 32.2], [-12.77, 9.05, 30.76], [-2.52, 8.99, 30.04], [-13.55, 10.67, 29.41], [-10.3, 8.23, 39.09], [-9.41, 6.52, 38.26], [-11.11, 9.81, 37.67], [-9.28, 6.29, 36.26], [-10.99, 9.59, 35.55], [-10.09, 7.82, 34.91], [-10.86, 9.33, 33.51], [-9.94, 7.54, 32.88], [-9.03, 5.77, 32.23], [-9.83, 7.35, 30.8], [-11.84, 7.26, 30.2], [-10.69, 8.9, 29.53], [-7.39, 6.54, 39.09], [-6.5, 4.83, 38.26], [-8.2, 8.12, 37.67], [-6.37, 4.6, 36.26], [-8.08, 7.9, 35.55], [-7.18, 6.13, 34.91], [-7.94, 7.63, 33.51], [-7.03, 5.84, 32.91], [-6.11, 4.07, 32.25], [-6.91, 5.66, 30.83], [-8.87, 5.58, 30.17], [-7.72, 7.29, 29.52], [-4.48, 4.84, 39.09], [-3.59, 3.13, 38.26], [-5.29, 6.43, 37.67], [-3.47, 2.9, 36.26], [-5.17, 6.21, 35.55], [-4.27, 4.44, 34.91], [-5.02, 5.93, 33.51], [-4.1, 4.14, 32.89], [-3.2, 2.38, 32.15], [-4.0, 3.93, 30.79], [-6.02, 3.84, 30.27], [-4.94, 5.54, 29.76], [-1.57, 3.15, 39.09], [-0.68, 1.44, 38.26], [-2.39, 4.73, 37.67], [-0.56, 1.21, 36.26], [-2.26, 4.51, 35.55], [-1.36, 2.75, 34.91], [-2.11, 4.23, 33.5], [-1.21, 2.45, 32.87], [-0.3, 0.69, 32.19], [-1.1, 2.29, 30.77], [-3.07, 2.17, 30.09], [-1.94, 3.87, 29.48], [-10.88, 1.46, 39.09], [-12.03, 11.59, 38.26], [-11.69, 3.04, 37.67], [-11.9, 11.36, 36.26], [-11.57, 2.82, 35.55], [-10.67, 1.06, 34.91], [-11.43, 2.54, 33.5], [-10.51, 0.77, 32.87], [-11.65, 10.84, 32.18], [-10.43, 0.57, 30.76], [-0.21, 0.5, 30.19], [-11.31, 2.17, 29.47], [-10.01, 11.61, 39.09], [-9.12, 9.9, 38.26], [-8.78, 1.35, 37.67], [-8.99, 9.67, 36.26], [-8.66, 1.13, 35.55], [-9.79, 11.21, 34.91], [-8.53, 0.85, 33.49], [-9.64, 10.93, 32.86], [-8.74, 9.16, 32.18], [-9.55, 10.77, 30.75], [-11.55, 10.63, 30.17], [-8.37, 0.43, 29.38], [-7.1, 9.92, 39.09], [-6.21, 8.21, 38.26], [-7.91, 11.5, 37.67], [-6.08, 7.98, 36.26], [-7.79, 11.28, 35.55], [-6.89, 9.52, 34.91], [-7.65, 11.02, 33.49], [-6.74, 9.24, 32.87], [-5.83, 7.47, 32.23], [-6.67, 9.08, 30.78], [-8.67, 8.99, 30.16], [-7.5, 10.62, 29.37], [-10.59, 4.84, 39.09], [-9.7, 3.13, 38.26], [-11.4, 6.43, 37.67], [-9.57, 2.9, 36.26], [-11.28, 6.21, 35.55], [-10.38, 4.44, 34.91], [-11.13, 5.93, 33.51], [-10.22, 4.14, 32.88], [-9.32, 2.37, 32.15], [-10.11, 3.96, 30.77], [-12.12, 3.94, 30.15], [-10.87, 5.58, 29.67], [-7.68, 3.15, 39.09], [-6.79, 1.44, 38.26], [-8.49, 4.73, 37.67], [-6.67, 1.21, 36.26], [-8.37, 4.51, 35.55], [-7.47, 2.75, 34.91], [-8.23, 4.22, 33.51], [-7.32, 2.44, 32.87], [-6.41, 0.69, 32.13], [-7.27, 2.23, 30.76], [-9.27, 2.17, 30.1], [-8.02, 3.8, 29.57], [-4.77, 1.46, 39.09], [-5.92, 11.59, 38.26], [-5.59, 3.04, 37.67], [-5.79, 11.36, 36.26], [-5.46, 2.82, 35.55], [-4.56, 1.06, 34.91], [-5.32, 2.54, 33.51], [-4.42, 0.78, 32.84], [-5.54, 10.85, 32.15], [-4.32, 0.59, 30.73], [-6.31, 0.53, 30.06], [-5.11, 2.18, 29.49]], "largest_force_eV_per_A": 0.079}, "run_times": ["structure search with the learned potential PET-MAD and D3 (276 atoms): 512 s on 16 vCPUs (AMD EPYC).", "r²SCAN+rVV10 potentials and edges of a bulk crystal in our DFT code (12 atoms): 12 s on 16 vCPUs (Intel Xeon).", "HSE06 band edges of a bulk crystal in our DFT code (12 atoms): 23 s on 16 vCPUs (Intel Xeon).", "r²SCAN+rVV10 relaxation of a slab in our DFT code, 3 runs (108 to 276 atoms): 99 to 1,118 s each on 16 vCPUs (AMD EPYC).", "r²SCAN+rVV10 single point of a slab in our DFT code (276 atoms): 507 s on 60 vCPUs (AMD EPYC).", "r²SCAN+rVV10 single point of a slab in our DFT code, 2 runs (108 to 168 atoms): 225 to 394 s each on 16 vCPUs (AMD EPYC, Intel Xeon)."]}